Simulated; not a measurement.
{"reaction": "WO2Cl2 + HI → WO(OH)Cl2I", "what": "Addition in the gas: the H–I bond of HI adds across W=O, with I going to W.", "about": "One reaction of two uncharged molecules in the gas. The first is a precursor for atomic layer or chemical vapour deposition, a fragment of one or the product of its earlier exchanges, and the other a co-reactant, etchant, by-product or radical that it may meet. Such reactions run where doses overlap, and are only analogues of those on a surface. The reaction was listed by rule, so the same pair may react faster in another way, and its molecules may never have been made. Each is taken as a monomer, though some, such as BH3 and many of Al's, dimerise. Formulas show which atoms are joined, and no multiple bonds.", "method": {"program": "PySCF 2.15.1, in Gaussian basis sets with density fitting. Elements beyond Kr have scalar-relativistic core potentials, and lighter ones no relativity.", "search": "The learned potential OrbMol-v2 searched each molecule's shapes, conformers and spins. It sought the path from random guesses with the bonds half made, and by drawing the free molecules together, and followed each saddle down on both sides. Isomers of one complex are taken to interconvert freely.", "structures": "The lowest few forms of each molecule and the lowest path's saddles were relaxed in ωB97X-D3(BJ), in def2-TZVP with def2-SVP on C and H. So were that path's intermediates, and the reactants' complex and the deepest one where the potential binds them by over 34 kJ/mol, in one whole spin. That functional also gave the harmonic vibrations (by finite differences), the dipoles, the Mayer bond orders and the Hirshfeld charges, whose free atoms are spherical, spin-restricted Hartree–Fock ones.", "energies": "Single points on those structures in def2-TZVPD, with no counterpoise correction. ωB97M-V is the main method, and each molecule has the spin that is lowest in it. Open shells are unrestricted, and so is a singlet saddle, pair's complex or molecule with a partly filled d shell, where ωB97X-D3(BJ) finds that lower. Those states were tested for stability only in that functional, from which the others start. The d⁰ molecules of Cr, Ru and Os were tested too, unless a doubt says otherwise, but are taken as open shells only where all four functionals prefer that by 8 kJ/mol or more, since exact exchange favours it. Other singlet molecules are restricted and untested. r²SCAN has no exact exchange, and usually puts barriers too low. Spin–orbit coupling is left out, but for the levels of free O, OH and halogen atoms, which are from separate first-order PBE0 runs in our DFT code.", "CCSD(T)": "On restricted Hartree–Fock orbitals with a frozen core, in def2-TZVPP, plus MP2's change on going to def2-QZVPP. It isn't extrapolated to a complete basis. Transition metals' outer s and p shells, and the d shells of Ga to Br and In to I, are correlated in these valence bases with no counterpoise correction, which overbinds their saddles and complexes (by up to 26 kJ/mol, or 39%, in a few tests in MP2).", "thermal_terms": "Ideal gases at 1 bar, of rigid rotors with unscaled harmonic vibrations, each in one conformer. The entropy of modes under about 100 cm⁻¹ is damped by Grimme's formula. All the methods share these terms.", "rates": "Transition-state theory from the free reactants over each saddle, with Eckart's tunnelling. That is in series with their meeting, as hard spheres 5 Å across, and with the products' parting, by detailed balance with such a meeting (or for a single product, with its falling apart at kT/h). They're forward rates, in the limit of high pressure, with any complex in a steady state. An error of 10 kJ/mol changes one eightfold at 300 °C. The shared entropies' error can be tenfold too, and isn't in the spread."}, "known_errors": ["Against measurements on small molecules, ωB97M-V missed three of our five marks. Its reaction enthalpies are off by 7 kJ/mol on average (8%) in 27 cases with no transition metal, which passed, and by 20 (24%) in 14 with one, which missed. Its 16 rates of abstraction are off threefold on average, which passed. Its 12 other rates are off twentyfold, and their changes between like cases by 106%, which missed. The worst are its only two of transition metals: Ti(NMe2)4 with NH3 is ten million times too slow, for no known reason, and Fe(CO)4 with H2, which changes spin, 20,000 times too fast. Its 20 activation energies are off by 7 kJ/mol (42%), which missed. In that order CCSD(T), which lacks that Ti case, is off by 6%, 16%, elevenfold, eightfold and 21%. Four more cases have no calculated rate. Nearly all the rates are of silanes and germanes, and none is of Mo, W, Ru, Rh or Ir, nor of an exchange between centres, a silylation, an addition to an oxo or a transfer of O.", "In 47 random cases with a rate, most of them small, a separate search from other random starts gave one over ten times higher in 1 (2%), by 300,000 times, and over ten times lower in 2.", "DFT refines only the potential's lowest saddle for a stage, unless that fails. "], "molecules": {"WO2Cl2": {"spin": "singlet", "charges_e": ["W +0.78"], "dipole_D": 1.84, "symmetry_number": 2}, "HI": {"spin": "singlet", "reacting_bonds": ["H–I 1.61 Å, order 0.99"], "dipole_D": 0.51, "symmetry_number": 1}, "WO(OH)Cl2I": {"spin": "singlet", "reacting_bonds": ["W–I 2.66 Å, order 1.02", "H–O 0.96 Å, order 0.93"], "charges_e": ["W +0.69"], "dipole_D": 2.55, "symmetry_number": 1}}, "the_parted_bond_in_the_product": "H–I 3.14 Å, order 0.00", "reaction_enthalpy_at_298_K_kJ_mol": {"ωB97M-V": -26.8, "PW6B95-D3(BJ)": -33.4, "PBE0-D3(BJ)": -37.3, "r²SCAN-D4": -31.6, "CCSD(T)": -19.3, "range": "18.0 kJ/mol, 61% of their mean size", "signs": "agree"}, "of_which_zero_point_kJ_mol": 14.5, "reaction_entropy_at_298_K_J_mol_K": -134.3, "ωB97M-V_reaction_free_energy_at_1_bar_kJ_mol": {"100 °C": 23.7, "200 °C": 37.6, "300 °C": 51.3, "400 °C": 64.9}, "paths": [{"whole_spin": "singlet", "tries": 192, "path": "The lowest found. A lower one may exist.", "stages": [{"saddle_between": "the reactants' complex and the product, by descents in DFT", "imaginary_mode_cm-1": "1156i", "enthalpy_over_the_free_reactants_at_298_K_kJ_mol": {"ωB97M-V": 47.8, "PW6B95-D3(BJ)": 40.8, "PBE0-D3(BJ)": 30.8, "r²SCAN-D4": 29.8, "CCSD(T)": 44.9, "range": "18.0 kJ/mol, 46% of their mean size", "signs": "agree"}, "of_which_zero_point_kJ_mol": -0.3, "entropy_at_298_K_J_mol_K": -147.1, "parting": ["H–I 1.85 Å, order 0.57"], "forming": ["W–I 3.13 Å, order 0.43", "H–O 1.28 Å, order 0.35"], "charge_on_the_first_reactants_atoms_e": 0.08, "structure_Å": "W 0.00 0.00 0.00; Cl -0.92 0.95 1.81; Cl -1.32 -1.06 -1.48; O 1.34 0.89 -0.71; O 0.75 -1.32 0.71; I -1.06 2.57 -1.44; H 0.61 1.83 -1.19"}]}], "rates": {"°C": [100, 200, 300, 400], "log10_rate_constant_cm3_per_molecule_and_s": {"ωB97M-V": [-20.4, -19.0, -18.1, -17.4], "PW6B95-D3(BJ)": [-19.4, -18.3, -17.4, -16.8], "PBE0-D3(BJ)": [-18.1, -17.2, -16.5, -16.1], "r²SCAN-D4": [-17.9, -17.1, -16.4, -16.0], "CCSD(T)": [-20.0, -18.7, -17.8, -17.2], "range": [2.5, 1.9, 1.7, 1.4]}, "ωB97M-V_log10_chance_per_collision": [-10.8, -9.5, -8.5, -7.9], "ωB97M-V_limited_at_300_°C_by": "a saddle", "ωB97M-V_tunnelling_factor_at_the_highest_saddle": [2.6, 1.8, 1.5, 1.3]}, "doubts": ["A single product has to lose its energy in collisions, so at a reactor's low pressure the rate can be far lower, or the product may fall apart in another way.", "Some of these results are doubtful; see the notes after them."], "notes_on_the_results": {"doubts": ["On the potential the singlet saddle's descent towards the products stops in a strained form, about 51 kJ/mol over them. The way between the two wasn't sought, so the barrier may be higher."]}, "run_times": ["search over shapes, conformers and spins, with the learned potential OrbMol-v2, 3 runs (2 to 7 atoms): 7 to 25 s each on 4 vCPUs (Intel Xeon).", "ωB97X-D3(BJ) relaxations and vibrations, and single points in four functionals, in PySCF, 2 runs (5 to 7 atoms): 180 to 1,220 s each on 8 vCPUs (AMD EPYC, Intel Xeon).", "ωB97X-D3(BJ) relaxations and vibrations, and single points in four functionals, in PySCF (2 atoms): 11 s on 4 vCPUs (AMD EPYC).", "search for a reaction's path, with the learned potential OrbMol-v2, 2 runs (7 atoms): 133 to 189 s each on 16 vCPUs (AMD EPYC).", "ωB97X-D3(BJ) saddle search and vibrations, and single points in four functionals, in PySCF (7 atoms): 948 s on 8 vCPUs (AMD EPYC).", "CCSD(T) in a triple-zeta basis, and MP2 in that and a quadruple-zeta one, in PySCF, 2 runs (7 atoms): 1,086 to 1,345 s each on 16 vCPUs (AMD EPYC, Intel Xeon).", "CCSD(T) in a triple-zeta basis, and MP2 in that and a quadruple-zeta one, in PySCF (5 atoms): 248 s on 8 vCPUs (AMD EPYC).", "CCSD(T) in a triple-zeta basis, and MP2 in that and a quadruple-zeta one, in PySCF (2 atoms): 5 s on 4 vCPUs (AMD EPYC)."]}